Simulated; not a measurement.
{"reaction": "WH2Cp2 + AlI3 → WHCp2I + AlHI2", "what": "Exchange of ligands in the gas: H on W changes places with I on the Al of AlI3.", "abbreviations": {"Cp": "cyclopentadienyl, C5H5"}, "about": "One reaction of two uncharged molecules in the gas. The first is a precursor for atomic layer or chemical vapour deposition, a fragment of one or the product of its earlier exchanges, and the other a co-reactant, etchant, by-product or radical that it may meet. Such reactions run where doses overlap, and are only analogues of those on a surface. The reaction was listed by rule, so the same pair may react faster in another way, and its molecules may never have been made. Each is taken as a monomer, though some, such as BH3 and many of Al's, dimerise. Formulas show which atoms are joined, and no multiple bonds.", "method": {"program": "PySCF 2.15.1, in Gaussian basis sets with density fitting. Elements beyond Kr have scalar-relativistic core potentials, and lighter ones no relativity.", "search": "The learned potential OrbMol-v2 searched each molecule's shapes, conformers and spins. It sought the path from random guesses with the bonds half made, and by drawing the free molecules together, and followed each saddle down on both sides. Isomers of one complex are taken to interconvert freely.", "structures": "The lowest few forms of each molecule and the lowest path's saddles were relaxed in ωB97X-D3(BJ), in def2-TZVP with def2-SVP on C and H. So were that path's intermediates, and the reactants' complex and the deepest one where the potential binds them by over 34 kJ/mol, in one whole spin. That functional also gave the harmonic vibrations (by finite differences), the dipoles, the Mayer bond orders and the Hirshfeld charges, whose free atoms are spherical, spin-restricted Hartree–Fock ones.", "energies": "Single points on those structures in def2-TZVPD, with no counterpoise correction. ωB97M-V is the main method, and each molecule has the spin that is lowest in it. Open shells are unrestricted, and so is a singlet saddle, pair's complex or molecule with a partly filled d shell, where ωB97X-D3(BJ) finds that lower. Those states were tested for stability only in that functional, from which the others start. The d⁰ molecules of Cr, Ru and Os were tested too, unless a doubt says otherwise, but are taken as open shells only where all four functionals prefer that by 8 kJ/mol or more, since exact exchange favours it. Other singlet molecules are restricted and untested. r²SCAN has no exact exchange, and usually puts barriers too low. Spin–orbit coupling is left out, but for the levels of free O, OH and halogen atoms, which are from separate first-order PBE0 runs in our DFT code.", "thermal_terms": "Ideal gases at 1 bar, of rigid rotors with unscaled harmonic vibrations, each in one conformer. The entropy of modes under about 100 cm⁻¹ is damped by Grimme's formula. All the methods share these terms.", "rates": "Transition-state theory from the free reactants over each saddle, with Eckart's tunnelling. That is in series with their meeting, as hard spheres 5 Å across, and with the products' parting, by detailed balance with such a meeting (or for a single product, with its falling apart at kT/h). They're forward rates, in the limit of high pressure, with any complex in a steady state. An error of 10 kJ/mol changes one eightfold at 300 °C. The shared entropies' error can be tenfold too, and isn't in the spread."}, "known_errors": ["Against measurements on small molecules, ωB97M-V missed three of our five marks. Its reaction enthalpies are off by 7 kJ/mol on average (8%) in 27 cases with no transition metal, which passed, and by 20 (24%) in 14 with one, which missed. Its 16 rates of abstraction are off threefold on average, which passed. Its 12 other rates are off twentyfold, and their changes between like cases by 106%, which missed. The worst are its only two of transition metals: Ti(NMe2)4 with NH3 is ten million times too slow, for no known reason, and Fe(CO)4 with H2, which changes spin, 20,000 times too fast. Its 20 activation energies are off by 7 kJ/mol (42%), which missed. In that order CCSD(T), which lacks that Ti case, is off by 6%, 16%, elevenfold, eightfold and 21%. Four more cases have no calculated rate. Nearly all the rates are of silanes and germanes, and none is of Mo, W, Ru, Rh or Ir, nor of an exchange between centres, a silylation, an addition to an oxo or a transfer of O.", "In 47 random cases with a rate, most of them small, a separate search from other random starts gave one over ten times higher in 1 (2%), by 300,000 times, and over ten times lower in 2.", "DFT refines only the potential's lowest saddle for a stage, unless that fails. "], "molecules": {"WH2Cp2": {"spin": "singlet", "reacting_bonds": ["W–H 1.70 Å, order 0.90"], "charges_e": ["W +0.17"], "dipole_D": 1.55, "symmetry_number": 2}, "AlI3": {"spin": "singlet", "reacting_bonds": ["Al–I 2.43 Å, order 1.29"], "charges_e": ["Al +0.35"], "dipole_D": 0.01, "symmetry_number": 6}, "WHCp2I": {"spin": "singlet", "reacting_bonds": ["W–I 2.77 Å, order 0.82"], "charges_e": ["W +0.23"], "dipole_D": 5.59, "symmetry_number": 1}, "AlHI2": {"spin": "singlet", "reacting_bonds": ["Al–H 1.57 Å, order 0.96"], "charges_e": ["Al +0.41"], "dipole_D": 0.61, "symmetry_number": 2}}, "reaction_enthalpy_at_298_K_kJ_mol": {"ωB97M-V": 49.6, "PW6B95-D3(BJ)": 48.4, "PBE0-D3(BJ)": 52.8, "r²SCAN-D4": 58.9, "range": "10.5 kJ/mol, 20% of their mean size", "signs": "agree"}, "of_which_zero_point_kJ_mol": -0.9, "reaction_entropy_at_298_K_J_mol_K": 9.8, "ωB97M-V_reaction_free_energy_at_1_bar_kJ_mol": {"100 °C": 45.9, "200 °C": 44.7, "300 °C": 43.4, "400 °C": 42.2}, "paths": [{"whole_spin": "singlet", "tries": 208, "path": "The lowest found. A lower one may exist.", "stages": [{"saddle_between": "the reactants' complex and the products' complex, by descents in DFT", "imaginary_mode_cm-1": "296i", "enthalpy_over_the_free_reactants_at_298_K_kJ_mol": {"ωB97M-V": 30.5, "PW6B95-D3(BJ)": 16.4, "PBE0-D3(BJ)": 22.2, "r²SCAN-D4": 33.6, "range": "17.2 kJ/mol, 67% of their mean size", "signs": "agree"}, "of_which_zero_point_kJ_mol": 1.1, "entropy_at_298_K_J_mol_K": -188.0, "parting": ["W–H 2.42 Å, order 0.26", "Al–I 2.54 Å, order 0.86"], "forming": ["W–I 3.35 Å, order 0.42", "Al–H 1.59 Å, order 0.69"], "other_bonds_between_the_two": ["W–Al 3.56 Å, order 0.20"], "charge_on_the_first_reactants_atoms_e": 0.4, "structure_Å": "W 0.00 0.00 0.00; C 1.43 0.74 -1.63; H 1.21 1.57 -2.30; C 2.04 0.81 -0.33; H 2.42 1.70 0.15; C 2.15 -0.53 0.19; H 2.63 -0.84 1.11; C 1.64 -1.42 -0.82; H 1.58 -2.50 -0.76; C 1.20 -0.63 -1.91; H 0.69 -1.01 -2.80; C -0.02 1.68 1.44; H 0.79 2.40 1.55; C -0.16 0.45 2.17; H 0.51 0.07 2.94; C -1.44 -0.10 1.82; H -1.86 -1.03 2.19; C -2.04 0.76 0.87; H -2.98 0.57 0.35; C -1.18 1.86 0.61; H -1.40 2.69 -0.06; H -0.18 -1.56 0.57; H -1.28 0.82 -1.89; Al -2.33 -0.06 -2.69; I -2.12 -2.21 -1.37; I -4.62 0.87 -2.39; I -1.55 -0.43 -5.02"}], "lowest_complexes_found": [{"what": "the reactants' complex", "enthalpy_over_the_free_reactants_at_298_K_kJ_mol": {"ωB97M-V": -145.7, "PW6B95-D3(BJ)": -153.4, "PBE0-D3(BJ)": -149.1, "r²SCAN-D4": -125.1, "range": "28.3 kJ/mol, 20% of their mean size", "signs": "agree"}, "entropy_at_298_K_J_mol_K": -184.9, "parting": ["W–H 1.70 Å, order 0.74", "Al–I 2.53 Å, order 1.03"], "forming": ["W–I 4.35 Å, order 0.03", "Al–H 2.04 Å, order 0.17"], "other_bonds_between_the_two": ["W–Al 2.72 Å, order 0.60", "H–Al 2.04 Å, order 0.17"], "charge_on_the_first_reactants_atoms_e": 0.52}]}], "rates": {"°C": [100, 200, 300, 400], "log10_rate_constant_cm3_per_molecule_and_s": {"ωB97M-V": [-20.7, -19.8, -19.1, -18.7], "PW6B95-D3(BJ)": [-18.7, -18.2, -17.9, -17.6], "PBE0-D3(BJ)": [-19.5, -18.8, -18.4, -18.0], "r²SCAN-D4": [-21.1, -20.1, -19.4, -18.9], "range": [2.4, 1.9, 1.5, 1.3]}, "ωB97M-V_log10_chance_per_collision": [-10.9, -10.0, -9.5, -9.0], "ωB97M-V_limited_at_300_°C_by": "a saddle", "ωB97M-V_tunnelling_factor_at_the_highest_saddle": [1.0, 1.0, 1.0, 1.0]}, "doubts": ["Some of these results are doubtful; see the notes after them."], "notes_on_the_results": {"doubts": ["At 100 °C and 1 bar a complex's free energy in ωB97M-V is 75 kJ/mol under both the free reactants' and the products'. So once collisions have cooled it the pair can be held there, and the products may come far more slowly than this rate, which counts only free reactants."]}, "run_times": ["search over shapes, conformers and spins, with the learned potential OrbMol-v2, 4 runs (4 to 23 atoms): 13 to 240 s each on 4 vCPUs (AMD EPYC, Intel Xeon).", "ωB97X-D3(BJ) relaxations and vibrations, and single points in four functionals, in PySCF, 3 runs (4 to 23 atoms): 127 to 6,625 s each on 8 vCPUs (AMD EPYC, Intel Xeon).", "ωB97X-D3(BJ) relaxations and vibrations, and single points in four functionals, in PySCF (4 atoms): 134 s on 4 vCPUs (AMD EPYC).", "search for a reaction's path, with the learned potential OrbMol-v2, 2 runs (27 atoms): 915 to 1,364 s each on 16 vCPUs (AMD EPYC, Intel Xeon).", "ωB97X-D3(BJ) saddle search and vibrations, and single points in four functionals, in PySCF (27 atoms): 16,497 s on 16 vCPUs (Intel Xeon).", "ωB97X-D3(BJ) relaxation of a complex, its vibrations, and single points in four functionals, in PySCF (27 atoms): 10,558 s on 16 vCPUs (AMD EPYC)."]}